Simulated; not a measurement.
{"formula": "CaSc5", "space_group": "Cm", "property": "Bader charges", "method": {"name": "r²SCAN, with Bader's analysis of the density", "program": "our DFT code", "known_error": "In our tests on over 100 crystals, our DFT code's and VASP's mean charges of an element differed by 0.01 e in the median, and by about 0.3 e at most, in perchlorates, where our DFT code's match a calculation with all the electrons."}, "notes": ["Sites are numbered by element in the order of the structure's list, and are given only where an element's atoms differ by 0.05 e or more.", "A Bader charge is not an oxidation state: in a salt it's usually smaller, and in an alloy it also counts how the atoms share the space.", "Our own script averages the atoms' charges, and gives any maximum of the density on a bond between two like atoms of a non-metal or metalloid to those atoms.", "Electrons between the atoms, as in an electride, count as an atom's unless the density has a maximum there.", "The remaining notes are on the crystal's structure and ground state.", "r²SCAN can give a metal moments that are too large, or that the real one lacks, and can choose the wrong order."], "values": {"mean_charges_e": {"Ca": 1.04, "Sc": -0.21}, "charges_of_unlike_sites_e": {"Sc1": -0.02, "Sc2": -0.47, "Sc3": -0.28, "Sc4": 0.22, "Sc5": -0.48}, "mean_basin_volumes_Å3": {"Ca": 17.2, "Sc": 28.9}}, "structure": {"cell": {"a": 12.469, "b": 3.362, "c": 8.004, "beta": 105.39}, "sites": [["Ca", "2a", 0, 0, 0], ["Sc", "2a", 0.0571, 0, 0.601], ["Sc", "2a", 0.3255, 0, 0.6572], ["Sc", "2a", 0.3783, 0, 0.2891], ["Sc", "2a", 0.6689, 0, 0.3449], ["Sc", "2a", 0.7274, 0, 0.9351]], "relaxed_in": "r²SCAN", "starting_structure": "a guess, made by putting other elements into a known structure and scaling its cell"}, "ground_state": {"method": "r²SCAN", "program": "our DFT code", "energy_above_hull_meV_per_atom": 104, "magnetic_order": "antiferromagnetic"}, "run_times": {"this_property": ["Our DFT code, r²SCAN single point with Bader charges (12 atoms, 320 k-points, spin-polarised): 1.7 min on 16 vCPUs (AMD EPYC)."]}}